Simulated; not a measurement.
{"material": "amorphous Si₇₄Al₁₈Y₈ oxide", "family": "silicate, aluminate and oxynitride glasses", "design": {"Al": 18, "Mg": 0, "Sr": 0, "La": 0, "Y": 8, "Sc": 0, "Ta": 0, "Ti": 0, "nitrogen": 0}, "nominal_atomic_percent": {"Si": 25.78, "Al": 6.27, "Y": 2.79, "O": 65.16}, "method": "One small cell of this glass, which a learned potential quenched from the melt. r²SCAN in the DFT code relaxed the atoms without spin, in a cell whose volume the potential had set, and HSE06 was run on the result. A gap lies between a cell's highest filled and lowest empty levels at Γ, so tail and defect states count. The formation energy is from the elements' crystals and O₂ and N₂ molecules, with no correction. The quench is many orders of magnitude faster than any real melt's, and the glass has no hydrogen or pores, so a deposited film may be denser or lighter. This composition may crystallise or unmix when it is really melted.", "check_against_measurements": "None of these values has been checked against measurements.", "atoms_in_the_cell": {"Al": 5, "O": 52, "Si": 20, "Y": 3}, "shows_crystalline_order": false, "formation_energy_ev_per_atom": -3.03, "r2scan_gap_ev": 5.077, "hse06_gap_ev": 6.197, "relaxation": {"converged": true, "steps": 9, "energy_change_ev": -0.121, "largest_force_left_ev_per_angstrom": 0.048}, "structure_from_the_learned_potential": {"cubic_cell_side_angstrom": 10.533, "positions_angstrom": {"Al": [[3.049, 0.385, 1.437], [2.474, 4.613, 0.092], [0.49, 1.76, 4.67], [5.485, 9.641, 5.504], [1.138, 8.993, 3.422]], "O": [[8.128, 3.694, 2.087], [6.608, 2.853, 10.507], [7.131, 2.188, 7.691], [3.623, 1.242, 8.297], [3.637, 4.179, 9.19], [5.564, 1.513, 3.256], [10.085, 1.1, 6.031], [1.962, 5.09, 4.365], [3.347, 9.017, 7.928], [2.489, 5.167, 1.762], [6.867, 0.167, 5.257], [5.629, 4.223, 7.296], [0.008, 1.612, 9.068], [0.964, 10.521, 4.471], [1.632, 0.231, 7.08], [1.787, 5.963, 9.834], [8.557, 5.394, 8.692], [6.787, 9.391, 0.78], [3.423, 1.997, 1.951], [3.586, 6.931, 3.482], [4.284, 6.459, 7.845], [0.404, 7.59, 8.406], [0.096, 4.187, 7.47], [5.204, 8.282, 9.491], [1.143, 7.267, 3.117], [1.308, 0.474, 0.605], [1.775, 2.64, 5.461], [8.152, 1.384, 3.273], [9.705, 9.413, 7.022], [5.68, 8.496, 6.826], [7.284, 10.406, 9.055], [0.864, 8.479, 5.781], [2.818, 9.504, 2.637], [4.381, 10.451, 0.343], [1.537, 3.094, 10.419], [9.766, 1.97, 1.062], [9.857, 6.469, 0.13], [9.571, 6.549, 6.519], [5.471, 3.9, 2.025], [3.154, 4.318, 6.641], [9.401, 9.839, 10.405], [3.978, 3.445, 4.157], [10.458, 9.532, 2.295], [6.684, 2.792, 5.159], [4.653, 8.075, 1.486], [1.11, 8.435, 0.163], [7.274, 5.452, 0.451], [8.172, 4.353, 6.427], [5.124, 8.96, 3.967], [10.33, 2.728, 3.459], [7.917, 7.754, 9.641], [4.108, 0.096, 5.967]], "Si": [[6.845, 1.428, 4.264], [3.248, 10.525, 7.303], [8.359, 6.234, 10.04], [2.745, 3.897, 5.077], [0.473, 1.9, 0.057], [9.329, 5.093, 7.286], [2.232, 6.078, 3.082], [0.67, 7.062, 9.913], [0.476, 10.15, 6.065], [4.667, 8.037, 7.973], [4.215, 4.854, 7.81], [4.074, 8.363, 2.965], [9.092, 2.461, 2.482], [0.228, 9.632, 0.753], [6.889, 3.409, 6.639], [7.872, 9.304, 10.106], [4.59, 2.746, 2.81], [5.238, 9.04, 0.363], [6.849, 3.975, 1.102], [10.376, 7.864, 6.942]], "Y": [[5.648, 1.482, 9.273], [1.658, 2.772, 7.871], [8.865, 0.853, 7.856]]}}, "structure_relaxed_by_dft": {"cubic_cell_side_angstrom": 10.533, "positions_angstrom": {"Al": [[3.07, 0.359, 1.414], [2.451, 4.645, 0.082], [0.505, 1.742, 4.657], [5.48, 9.648, 5.505], [1.151, 8.998, 3.381]], "O": [[8.125, 3.672, 2.091], [6.624, 2.846, 10.507], [7.091, 2.172, 7.675], [3.615, 1.271, 8.29], [3.574, 4.189, 9.141], [5.594, 1.534, 3.237], [10.117, 1.109, 6.035], [1.938, 5.09, 4.34], [3.375, 9.04, 7.997], [2.489, 5.208, 1.748], [6.848, 0.2, 5.282], [5.623, 4.236, 7.311], [10.518, 1.633, 9.053], [0.978, 10.478, 4.496], [1.624, 0.222, 7.118], [1.768, 5.984, 9.798], [8.587, 5.373, 8.728], [6.787, 9.384, 0.779], [3.453, 1.976, 1.915], [3.564, 6.952, 3.522], [4.263, 6.471, 7.836], [0.311, 7.623, 8.465], [0.118, 4.213, 7.481], [5.262, 8.246, 9.488], [1.117, 7.279, 3.093], [1.311, 0.478, 0.568], [1.789, 2.639, 5.453], [8.184, 1.394, 3.333], [9.68, 9.415, 6.993], [5.676, 8.502, 6.826], [7.305, 10.373, 9.029], [0.913, 8.46, 5.866], [2.831, 9.503, 2.628], [4.39, 10.408, 0.321], [1.515, 3.112, 10.412], [9.742, 1.955, 1.047], [9.853, 6.471, 0.181], [9.57, 6.546, 6.528], [5.46, 3.907, 1.991], [3.159, 4.326, 6.601], [9.398, 9.806, 10.412], [3.961, 3.437, 4.114], [10.465, 9.599, 2.295], [6.67, 2.819, 5.156], [4.648, 8.03, 1.481], [1.124, 8.421, 0.209], [7.268, 5.447, 0.458], [8.195, 4.313, 6.464], [5.154, 8.996, 3.937], [10.385, 2.704, 3.413], [7.921, 7.738, 9.641], [4.078, 0.062, 5.979]], "Si": [[6.845, 1.448, 4.275], [3.241, 10.524, 7.329], [8.371, 6.225, 10.071], [2.739, 3.902, 5.047], [0.46, 1.907, 0.041], [9.333, 5.1, 7.308], [2.223, 6.102, 3.078], [0.646, 7.069, 9.949], [0.483, 10.13, 6.086], [4.674, 8.042, 7.98], [4.197, 4.869, 7.778], [4.105, 8.354, 2.968], [9.098, 2.445, 2.489], [0.226, 9.634, 0.755], [6.87, 3.419, 6.641], [7.865, 9.283, 10.105], [4.606, 2.744, 2.787], [5.248, 8.997, 0.371], [6.857, 3.969, 1.1], [10.364, 7.869, 6.968]], "Y": [[5.654, 1.475, 9.283], [1.672, 2.794, 7.868], [8.833, 0.867, 7.813]]}}, "run_times": ["a learned potential's quench at 7 K/ps in LAMMPS, 4 melts to a run, 4 runs (399 atoms): 3,601 to 5,093 s each on 4 vCPUs (AMD EPYC).", "a learned potential's quench of 6 small cells in LAMMPS (80 atoms): 253 s on 4 vCPUs (AMD EPYC).", "r²SCAN relaxation, 6 runs (78 to 80 atoms): 27 to 56 s each on 16 vCPUs (AMD EPYC, Intel Xeon).", "r²SCAN single point, 6 runs (78 to 80 atoms): 6 to 12 s each on 16 vCPUs (AMD EPYC, Intel Xeon).", "HSE06 single point, 6 runs (78 to 80 atoms): 12 to 24 s each on 16 vCPUs (AMD EPYC, Intel Xeon)."]}